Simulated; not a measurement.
{"formula": "Ga6(BO3)5F3", "space_group": "P6_3/m", "property": "elastic stiffness", "method": {"name": "r²SCAN, from the stresses under strains of about 1% with the atoms relaxed, at 0 K", "program": "dft", "known_error": "In our tests of r²SCAN on semiconductors and insulators without moments, the bulk modulus was typically 6% from the measured one (167 crystals), and the shear modulus 4%, mostly too high (57)."}, "notes": ["The constants are the independent ones, in Voigt's notation, with x along a and y in the plane of a and b.", "The first three moduli are a polycrystal's, as Hill's means of Reuss's and Voigt's bounds, and they give the sound speeds and the Debye temperature. The hydrostatic bulk modulus is a single crystal's, in the limit of zero pressure. The minimum conductivity is Cahill's estimate of what vibrations alone would carry in the same solid fully disordered, at high temperature, and isn't the crystal's.", "An elastically stable crystal can still have unstable vibrations.", "The remaining notes are on the crystal's structure and ground state.", "The gap in r²SCAN is typically 20 to 30% too narrow, by our tests."], "values": {"bulk_modulus_GPa": 152, "shear_modulus_GPa": 80.1, "young_modulus_GPa": 204, "poisson_ratio": 0.28, "elastically_stable": true, "elastic_constants_GPa": {"C11": 268, "C12": 103, "C13": 79.0, "C33": 309, "C44": 65.7}, "density_g_per_cm3": 4.55, "hydrostatic_bulk_modulus_GPa": 152, "bulk_modulus_bounds_GPa": [152, 152], "shear_modulus_bounds_GPa": [78.6, 81.7], "universal_anisotropy_index": 0.2, "bulk_over_shear_modulus": 1.89, "young_moduli_along_x_y_z_GPa": [220, 220, 275], "linear_compressibilities_along_x_y_z_per_TPa": [2.25, 2.25, 2.09], "longitudinal_sound_speed_km_per_s": 7.54, "transverse_sound_speed_km_per_s": 4.2, "mean_sound_speed_km_per_s": 4.67, "debye_temperature_K": 653, "minimum_lattice_thermal_conductivity_W_per_m_K": 2.0}, "structure": {"cell": {"a": 8.759, "c": 8.458}, "sites": [["Ga", "12i", 0.0133, 0.3493, 0.074], ["B", "4f", "1/3", "2/3", 0.5513], ["B", "6h", 0.2333, 0.2295, 0.25], ["O", "6h", 0.3049, 0.1214, 0.25], ["O", "12i", 0.085, 0.8054, 0.1067], ["O", "12i", 0.1538, 0.5635, 0.5529], ["F", "6h", 0.1133, 0.5052, 0.25]], "relaxed_in": "r²SCAN", "starting_structure": "a guess, made by putting other elements into another crystal's structure, and relaxing or resizing it with learned potentials"}, "ground_state": {"method": "r²SCAN", "program": "dft", "energy_above_hull_meV_per_atom": 0, "magnetic_order": "none"}, "run_times": {"this_property": ["r²SCAN relaxation in a fixed cell for the elastic constants, 5 runs (58 atoms, 4×4×4 k-mesh): from 20 s (1 step) to 71 s (5 steps) on 16 vCPUs, summing to 3.5 min."]}}